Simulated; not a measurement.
{"series": "added HX (4.9 per nm², or 2 for each (1×1) cell of the unreconstructed face), on α-cristobalite SiO₂(101) with 4.9 single silanols per nm²", "what_changes": "the halogen X", "about": "These values are gathered from the members' own records, and the series may have further members that aren't given here. A pair of members is compared in the methods that have both. The methods disagree on it if two put it in opposite orders, each by more than any stated margin, and it's otherwise too close to tell if one is within that margin. Signs are counted likewise. A percentage is null where the mean size is within the margin. Agreement between methods doesn't show that they're right.", "quantities": [{"quantity": "the mean energy of HX(g) → HX(surface, split or whole), in eV", "methods_and_checks": ["r²SCAN+rVV10, on the lowest structures that a search on learned potentials and DFT's relaxations found. A mean or a change counts from the starting surface. RPBE, rev-vdW-DF2 and HSE06 are single points on the r²SCAN+rVV10 structures and lattice, and of those only rev-vdW-DF2 has dispersion. The cell keeps the untreated lattice, so a modified layer can be strained. Energies have no zero-point, thermal or spin–orbit terms, and none is a barrier. These values haven't been checked against measurements."], "members": [{"member": "F", "note": "The added atoms lie on the surface, and break none of its back bonds. Still whole: 0 of the 8 HF. Formed, and still on the surface: 6 H₂O and 1 H₃O⁺.", "r²SCAN+rVV10": -0.88, "RPBE": -0.62, "rev-vdW-DF2": -0.81, "HSE06": -0.75}, {"member": "Cl", "note": "The added atoms lie on the surface, and break none of its back bonds. Still whole: 4 of the 8 HCl. Formed, and still on the surface: 2 H₃O⁺.", "r²SCAN+rVV10": -0.54, "RPBE": -0.16, "rev-vdW-DF2": -0.5, "HSE06": -0.35}], "agreement": {"margin": 0.03, "all methods": {"on_each_member's_sign": {"agree": 2, "disagree": 0}, "on_each_pair's_order": {"agree": 1, "disagree": 0}}, "RPBE against r²SCAN+rVV10": {"on_each_member's_sign": {"agree": 2, "disagree": 0}, "on_each_pair's_order": {"agree": 1, "disagree": 0}, "mean_difference": 0.32, "mean_absolute_difference_as_percent_of_the_mean_size": 45.1, "mean_absolute_difference_in_changes_between_members_as_percent_of_their_mean_size": 35.3}, "rev-vdW-DF2 against r²SCAN+rVV10": {"on_each_member's_sign": {"agree": 2, "disagree": 0}, "on_each_pair's_order": {"agree": 1, "disagree": 0}, "mean_difference": 0.055, "mean_absolute_difference_as_percent_of_the_mean_size": 7.7, "mean_absolute_difference_in_changes_between_members_as_percent_of_their_mean_size": 8.8}, "HSE06 against r²SCAN+rVV10": {"on_each_member's_sign": {"agree": 2, "disagree": 0}, "on_each_pair's_order": {"agree": 1, "disagree": 0}, "mean_difference": 0.16, "mean_absolute_difference_as_percent_of_the_mean_size": 22.5, "mean_absolute_difference_in_changes_between_members_as_percent_of_their_mean_size": 17.6}}}, {"quantity": "the rise of the vacuum level over the slab's inside, in eV", "methods_and_checks": ["r²SCAN+rVV10, on the lowest structures that a search on learned potentials and DFT's relaxations found. A mean or a change counts from the starting surface. RPBE, rev-vdW-DF2 and HSE06 are single points on the r²SCAN+rVV10 structures and lattice, and of those only rev-vdW-DF2 has dispersion. The cell keeps the untreated lattice, so a modified layer can be strained. Energies have no zero-point, thermal or spin–orbit terms, and none is a barrier. These values haven't been checked against measurements."], "members": [{"member": "F", "r²SCAN+rVV10": 1.01, "RPBE": 0.98, "rev-vdW-DF2": 0.99, "HSE06": 1.03}, {"member": "Cl", "r²SCAN+rVV10": 1.02, "RPBE": 1.03, "rev-vdW-DF2": 0.98, "HSE06": 1.02}], "agreement": {"margin": 0.03, "all methods": {"on_each_member's_sign": {"agree": 2, "disagree": 0}, "on_each_pair's_order": {"agree": 0, "disagree": 0, "too_close_to_tell": 1}}, "RPBE against r²SCAN+rVV10": {"on_each_member's_sign": {"agree": 2, "disagree": 0}, "on_each_pair's_order": {"agree": 0, "disagree": 0, "too_close_to_tell": 1}, "mean_difference": -0.01, "mean_absolute_difference_as_percent_of_the_mean_size": 2.0, "mean_absolute_difference_in_changes_between_members_as_percent_of_their_mean_size": null}, "rev-vdW-DF2 against r²SCAN+rVV10": {"on_each_member's_sign": {"agree": 2, "disagree": 0}, "on_each_pair's_order": {"agree": 0, "disagree": 0, "too_close_to_tell": 1}, "mean_difference": -0.03, "mean_absolute_difference_as_percent_of_the_mean_size": 3.0, "mean_absolute_difference_in_changes_between_members_as_percent_of_their_mean_size": null}, "HSE06 against r²SCAN+rVV10": {"on_each_member's_sign": {"agree": 2, "disagree": 0}, "on_each_pair's_order": {"agree": 0, "disagree": 0, "too_close_to_tell": 1}, "mean_difference": 0.01, "mean_absolute_difference_as_percent_of_the_mean_size": 1.0, "mean_absolute_difference_in_changes_between_members_as_percent_of_their_mean_size": null}}}, {"quantity": "the energy to take off H₂O(g), in eV", "methods_and_checks": ["r²SCAN+rVV10. Each value is one local removal from the lowest structure that a search found, with ligands from within 5 Å. What stays behind was only relaxed, so a value is an upper bound, and can jump by several eV between members with the atom that was within reach and how well its hole heals. All the methods share those structures, so their agreement doesn't make such a jump a trend in etching. None has been checked against a measurement. RPBE, rev-vdW-DF2 and HSE06 are single points on the r²SCAN+rVV10 structures and lattice, and of those only rev-vdW-DF2 has dispersion. The cell keeps the untreated lattice, so a modified layer can be strained. Energies have no zero-point, thermal or spin–orbit terms, and none is a barrier."], "members": [{"member": "F", "note": "Bonds cut: none. It had 2 of its 2 ligands already.", "r²SCAN+rVV10": 0.65, "RPBE": 0.43, "rev-vdW-DF2": 0.63, "HSE06": 0.58}, {"member": "Cl", "note": "Bonds cut: 1 Si–O and 1 Cl–H. It had 1 of its 2 ligands, and took 1 from other atoms.", "r²SCAN+rVV10": 0.97, "RPBE": 0.67, "rev-vdW-DF2": 0.93, "HSE06": 0.85}], "agreement": {"margin": 0.03, "all methods": {"on_each_member's_sign": {"agree": 2, "disagree": 0}, "on_each_pair's_order": {"agree": 1, "disagree": 0}}, "RPBE against r²SCAN+rVV10": {"on_each_member's_sign": {"agree": 2, "disagree": 0}, "on_each_pair's_order": {"agree": 1, "disagree": 0}, "mean_difference": -0.26, "mean_absolute_difference_as_percent_of_the_mean_size": 32.1, "mean_absolute_difference_in_changes_between_members_as_percent_of_their_mean_size": 25.0}, "rev-vdW-DF2 against r²SCAN+rVV10": {"on_each_member's_sign": {"agree": 2, "disagree": 0}, "on_each_pair's_order": {"agree": 1, "disagree": 0}, "mean_difference": -0.03, "mean_absolute_difference_as_percent_of_the_mean_size": 3.7, "mean_absolute_difference_in_changes_between_members_as_percent_of_their_mean_size": 6.2}, "HSE06 against r²SCAN+rVV10": {"on_each_member's_sign": {"agree": 2, "disagree": 0}, "on_each_pair's_order": {"agree": 1, "disagree": 0}, "mean_difference": -0.095, "mean_absolute_difference_as_percent_of_the_mean_size": 11.7, "mean_absolute_difference_in_changes_between_members_as_percent_of_their_mean_size": 15.6}}}]}